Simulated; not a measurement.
{"formula": "Y4PdO7", "space_group": "P-1", "property": "effective masses", "method": {"name": "r²SCAN without spin–orbit coupling or phonons, as the bare bands' conductivity masses, averaged over each edge's carriers at 300 K", "program": "The DFT code and BoltzTraP2 26.3.1", "known_error": "We have no test on the edges of a gap that may lie between d levels, whose masses depend strongly on the functional."}, "notes": ["A carrier's mass is the harmonic mean over directions.", "The distance to the next band is the least at one k-point, among the states within 0.1 eV of the edge.", "Values are capped at 50 mₑ. A heavier mass is only rough, and the interpolation's noise can make it far too light.", "Coordinates of k are in the reciprocal axes of the conventional cell.", "The remaining notes are on the crystal's structure and ground state.", "In our tests on compounds of Rh, Ir, Pd, Pt or Au with oxygen or a halogen, the gap in r²SCAN was typically 30 to 50% narrower than HSE06's, which may itself be too wide."], "caution": "Some of these results are doubtful; see the notes after them.", "values": {"electron_mass_mₑ": 1.4, "electron_masses_by_direction_mₑ": {"at 2° from c": 0.66, "at 23° from [1−10]": 1.9, "at 23° from the normal to the ac plane": 13}, "electron_density_of_states_mass_mₑ": 2.2, "effective_density_of_conduction_states_at_300_K_per_cm3": 8.2e+19, "conduction_bottom_at": "zone-boundary point k = (0, 0.5, 0)", "distance_to_the_next_conduction_band_eV": 1.59, "hole_mass_mₑ": 2.6, "hole_masses_by_direction_mₑ": {"along c": 0.91, "at 3° from the normal to the ac plane": "over 50", "normal to the bc plane": "over 50"}, "hole_density_of_states_mass_mₑ": 7.4, "effective_density_of_valence_states_at_300_K_per_cm3": 5.1e+20, "valence_top_at": "Γ", "distance_to_the_next_valence_band_eV": 0.06}, "structure": {"cell": {"a": 6.7, "b": 7.041, "c": 7.697, "alpha": 68.47, "beta": 71.49, "gamma": 84.56}, "sites": [["Y", "2i", 0.2095, 0.6226, 0.2867], ["Y", "2i", 0.2088, 0.6013, 0.7684], ["Y", "2i", 0.337, 0.1746, 0.1191], ["Y", "2i", 0.368, 0.1426, 0.6453], ["Pd", "1a", 0, 0, 0], ["Pd", "1b", 0, 0, 0.5], ["O", "2i", 0.0598, 0.9251, 0.759], ["O", "2i", 0.151, 0.4086, 0.5979], ["O", "2i", 0.1583, 0.4624, 0.1001], ["O", "2i", 0.2633, 0.8523, 0.412], ["O", "2i", 0.3018, 0.9291, 0.9949], ["O", "2i", 0.4388, 0.3464, 0.797], ["O", "2i", 0.4928, 0.2069, 0.3254]], "relaxed_in": "r²SCAN", "starting_structure": "a guess, made by putting other elements into another crystal's structure, and relaxing or resizing it with learned potentials"}, "ground_state": {"method": "r²SCAN", "program": "dft", "energy_above_hull_meV_per_atom": 20, "magnetic_order": "none"}, "notes_on_the_results": {"notes": ["Holes, whose edge lies at Γ: 0.91 mₑ along c, 51 at 3° from the normal to the ac plane and 88 normal to the bc plane, with a harmonic mean of 2.65. Their density-of-states mass, with all bands and valleys, is 7.44 mₑ. At the edge's own wavevector, the next band lies 0.18 eV lower. Among the states within 0.1 eV of the edge, that vertical distance falls to about 0.06 eV.", "The gap of these bands, 1.55 eV, is well under HSE06's with spin–orbit coupling, 2.95, so their edges may be other states than the real ones, or have other shapes."]}, "run_times": {"this_property": ["r²SCAN single point with band energies, 5 runs (24 atoms, 36 k-points): from 14 s (bands at 92 k-points) to 27 s (bands at 320 k-points) on 16 vCPUs (AMD EPYC), summing to 1.9 min.", "BoltzTraP2, band interpolation and Boltzmann transport (24 atoms, 6 bands, 611 irreducible k-points): 7 s on 4 vCPUs (AMD EPYC).", "Together these used 32 vCPU-minutes."]}}